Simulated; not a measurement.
{"formula": "Na4OsN3", "space_group": "Cc", "property": "magnetic ground state among collinear orders", "method": {"name": "r²SCAN", "program": "dft", "known_error": "On insulators without a U in our tests, it told rightly whether a magnet has a net moment or is an antiferromagnet in 124 of 135, missed measured ordered moments by 0.4 μB on average, and gave an order to 9 of 22 that really have none. Its competing phases and elements may have used any of our builds. Put on one zero, their energies agreed within 0.13 meV per atom in nine of ten, but about one magnetic run in fifty ended in another state."}, "notes": ["The moments are spins alone, and a site's is that within a sphere whose radius is about 0.4 of its atom's shortest bond.", "A label such as N1 counts that element's sites, in the structure's order.", "The values with spin–orbit coupling rest on a further run, with no atom moved and the spins started along c. All the others leave it out."], "caution": "Some of these results are doubtful; see the notes after them.", "values": {"magnetic_order": "antiferromagnetic", "kind_of_order_is_decided_in_this_method": true, "net_moment_μB_per_formula_unit": 0.0, "site_moments_μB": {"Os": [0.25, -0.25], "N1": [0.26, -0.26], "N3": [0.09, -0.09]}, "with_spin_orbit": {"sizes_of_spin_moments_μB": {"Os": 0.25, "N": {"from": 0.01, "to": 0.25}}}, "without_it_on_the_same_k_points": {"sizes_of_spin_moments_μB": {"Os": 0.25, "N": {"from": 0.01, "to": 0.26}}}, "list_of_orders": [{"order": "spins opposed in all of the Os–Os pairs at 4.73 Å, half at 5.50 Å and half at 6.20 Å", "energy_meV_per_magnetic_atom": -2.0}, {"order": "the ground state's order (spins opposed in all of the Os–Os pairs at 4.73 Å, all at 5.50 Å and none at 6.20 Å)", "energy_meV_per_magnetic_atom": -1.8}, {"order": "spins opposed in all of the Os–Os pairs at 4.73 Å, none at 5.50 Å and all at 6.20 Å", "energy_meV_per_magnetic_atom": -1.7}, {"order": "spins opposed in half of the Os–Os pairs at 4.73 Å, none at 5.50 Å and half at 6.20 Å", "energy_meV_per_magnetic_atom": -1.2}, {"order": "parallel spins", "energy_meV_per_magnetic_atom": 0}]}, "structure": {"cell": {"a": 10.872, "b": 5.966, "c": 8.691, "beta": 114.33}, "sites": [["Na", "4a", 0, 0.1541, 0], ["Na", "4a", 0.0754, 0.3072, 0.6764], ["Na", "4a", 0.1909, 0.1659, 0.4051], ["Na", "4a", 0.2767, 0.3282, 0.0672], ["Os", "4a", 0.4051, 0.156, 0.7871], ["N", "4a", 0.0606, 0.5003, 0.9151], ["N", "4a", 0.2472, 0.0143, 0.6935], ["N", "4a", 0.446, 0.4316, 0.7409]], "relaxed_in": "r²SCAN", "starting_structure": "a guess, made by putting other elements into another crystal's structure, and relaxing or resizing it with learned potentials"}, "ground_state": {"method": "r²SCAN", "program": "dft", "energy_above_hull_meV_per_atom": 12}, "notes_on_the_results": {"notes": ["By their coarse meshes of k-points, the list's energies can be several meV off.", "Spins are opposed in all of the Os–Os pairs at 4.73 Å and in all at 5.50 Å. The spins form alternating (001) layers, 4.0 Å apart.", "This is the lowest state found from 11 collinear starts. The list's distances and energies, per Os, are from rougher runs with fewer k-points, on the structure relaxed from parallel spins. With the full k-points, and relaxed only where that promised a gain, this state lies 1.8 meV per Os below parallel spins. Relaxing this order promised next to no gain, so its structure is the one to which the parallel start relaxed. The order that is lowest in the list has no final run to set against this one, so the pattern of the opposed spins is in doubt. The list leaves out further states, from −0.9 up.", "Where a spin is spread over several atoms, as here, the gap in r²SCAN was typically about half of HSE06's in our tests."]}}